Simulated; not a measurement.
{"series": "The ideal strength of zinc-blende InAs in tension along [1 0 0], by pressure", "what_changes": "the hydrostatic pressure", "about": "These values are gathered from the members' own records, and the series may have further members that aren't given here. A pair of members is compared in the methods that have both. The methods disagree on it if two put it in opposite orders, each by more than any stated margin, and it's otherwise too close to tell if one is within that margin. Signs are counted likewise. A percentage is null where the mean size is within the margin. Agreement between methods doesn't show that they're right.", "quantities": [{"quantity": "the peak stress, in GPa", "methods_and_checks": [{"for": ["-2 GPa", "4 GPa", "8 GPa"], "about": "The ideal strength is the first peak of the true stress against the engineering strain, along a path that keeps the cell's periodicity and the symmetry that the load leaves. It is an upper bound for a crystal with no defects, and real ones usually fail far below it. Each functional followed its own path in VASP 6.6.1 (a patched build), but any value of HSE06's is an estimate from a single point. Values of this sort haven't been checked against measurements."}, {"for": ["0 GPa"], "about": "The ideal strength is the first peak of the true stress against the engineering strain, along a path that keeps the cell's periodicity and the symmetry that the load leaves. It is an upper bound for a crystal with no defects, and real ones usually fail far below it. Each functional followed its own path in VASP 6.6.1 (a patched build), but any value of HSE06's is an estimate from a single point. On the cases calculated so far, the main method missed its check against published measurements, most of them taken from abstracts or at second hand: the limit in tension should be at least the strength of the best whiskers, nanowires and sheets, and was 2.4 times that at the median of 31 axes. But it was over 10% below in 5, mostly fcc metals along [1 1 0], whose measurements are themselves doubtful. Over all, the order was right in 84% of the pairs whose measurements differ by over 30%."}], "members": [{"member": "-2 GPa", "note": "HSE06's estimate is rough, since on its coarser k-mesh the same estimate of r²SCAN's own stress is 7% off.", "r2SCAN": 14.1, "PBEsol": 12.3, "RPBE": 9.97, "HSE06": 14.6}, {"member": "0 GPa", "note": "HSE06's estimate is rough, since on its coarser k-mesh the same estimate of r²SCAN's own stress is 8% off.", "r2SCAN": 15.5, "PBEsol": 13.3, "RPBE": 11.7, "HSE06": 17.0}, {"member": "4 GPa", "note": "In r²SCAN the path becomes unstable at about 22.3% strain and 14.8 GPa, which is 86% of its highest stress, by a long elastic wave that runs along about (0.7, -0.7, 0) in x, y and z and moves the atoms along (0.7, 0.7, 0). Beyond that the crystal would leave this path. It may fail there, or turn into a less symmetric form that carries more, which wasn't followed.", "r2SCAN": 17.2, "PBEsol": 14.2, "RPBE": 13.3, "HSE06": 18.2}, {"member": "8 GPa", "note": "In r²SCAN the path becomes unstable at no more than 17.5% strain and 12.4 GPa, which is 68% of its highest stress, by a long elastic wave that runs along about (0.7, -0.7, 0) in x, y and z and moves the atoms along (0.7, 0.7, 0). Beyond that the crystal would leave this path. It may fail there, or turn into a less symmetric form that carries more, which wasn't followed.", "r2SCAN": 18.1, "PBEsol": 14.5, "RPBE": 14.0, "HSE06": 19.3}], "agreement": {"margin": 0.2, "all methods": {"on_each_member's_sign": {"agree": 4, "disagree": 0}, "on_each_pair's_order": {"agree": 6, "disagree": 0}}, "PBEsol against r2SCAN": {"on_each_member's_sign": {"agree": 4, "disagree": 0}, "on_each_pair's_order": {"agree": 6, "disagree": 0}, "mean_difference": -2.65, "mean_absolute_difference_as_percent_of_the_mean_size": 16.3, "mean_absolute_difference_in_changes_between_members_as_percent_of_their_mean_size": 45.3}, "RPBE against r2SCAN": {"on_each_member's_sign": {"agree": 4, "disagree": 0}, "on_each_pair's_order": {"agree": 6, "disagree": 0}, "mean_difference": -3.98, "mean_absolute_difference_as_percent_of_the_mean_size": 24.5, "mean_absolute_difference_in_changes_between_members_as_percent_of_their_mean_size": 8.7}, "HSE06 against r2SCAN": {"on_each_member's_sign": {"agree": 4, "disagree": 0}, "on_each_pair's_order": {"agree": 6, "disagree": 0}, "mean_difference": 1.05, "mean_absolute_difference_as_percent_of_the_mean_size": 6.5, "mean_absolute_difference_in_changes_between_members_as_percent_of_their_mean_size": 23.4}}}, {"quantity": "the strain at the peak, in per cent", "methods_and_checks": [{"for": ["-2 GPa", "4 GPa", "8 GPa"], "about": "The ideal strength is the first peak of the true stress against the engineering strain, along a path that keeps the cell's periodicity and the symmetry that the load leaves. It is an upper bound for a crystal with no defects, and real ones usually fail far below it. Each functional followed its own path in VASP 6.6.1 (a patched build), but any value of HSE06's is an estimate from a single point. Values of this sort haven't been checked against measurements."}, {"for": ["0 GPa"], "about": "The ideal strength is the first peak of the true stress against the engineering strain, along a path that keeps the cell's periodicity and the symmetry that the load leaves. It is an upper bound for a crystal with no defects, and real ones usually fail far below it. Each functional followed its own path in VASP 6.6.1 (a patched build), but any value of HSE06's is an estimate from a single point. On the cases calculated so far, the main method missed its check against published measurements, most of them taken from abstracts or at second hand: the limit in tension should be at least the strength of the best whiskers, nanowires and sheets, and was 2.4 times that at the median of 31 axes. But it was over 10% below in 5, mostly fcc metals along [1 1 0], whose measurements are themselves doubtful. Over all, the order was right in 84% of the pairs whose measurements differ by over 30%."}], "members": [{"member": "-2 GPa", "note": "HSE06's estimate is rough, since on its coarser k-mesh the same estimate of r²SCAN's own stress is 7% off.", "r2SCAN": 35.0, "PBEsol": 32.5, "RPBE": 35.0}, {"member": "0 GPa", "note": "HSE06's estimate is rough, since on its coarser k-mesh the same estimate of r²SCAN's own stress is 8% off.", "r2SCAN": 32.5, "PBEsol": 30.0, "RPBE": 32.5}, {"member": "4 GPa", "note": "In r²SCAN the path becomes unstable at about 22.3% strain and 14.8 GPa, which is 86% of its highest stress, by a long elastic wave that runs along about (0.7, -0.7, 0) in x, y and z and moves the atoms along (0.7, 0.7, 0). Beyond that the crystal would leave this path. It may fail there, or turn into a less symmetric form that carries more, which wasn't followed.", "r2SCAN": 30.0, "PBEsol": 27.5, "RPBE": 30.0}, {"member": "8 GPa", "note": "In r²SCAN the path becomes unstable at no more than 17.5% strain and 12.4 GPa, which is 68% of its highest stress, by a long elastic wave that runs along about (0.7, -0.7, 0) in x, y and z and moves the atoms along (0.7, 0.7, 0). Beyond that the crystal would leave this path. It may fail there, or turn into a less symmetric form that carries more, which wasn't followed.", "r2SCAN": 30.0, "PBEsol": 26.5, "RPBE": 27.5}], "agreement": {"margin": 2.0, "all methods": {"on_each_member's_sign": {"agree": 4, "disagree": 0}, "on_each_pair's_order": {"agree": 5, "disagree": 0, "too_close_to_tell": 1}}, "PBEsol against r2SCAN": {"on_each_member's_sign": {"agree": 4, "disagree": 0}, "on_each_pair's_order": {"agree": 5, "disagree": 0, "too_close_to_tell": 1}, "mean_difference": -2.75, "mean_absolute_difference_as_percent_of_the_mean_size": 8.6, "mean_absolute_difference_in_changes_between_members_as_percent_of_their_mean_size": 17.1}, "RPBE against r2SCAN": {"on_each_member's_sign": {"agree": 4, "disagree": 0}, "on_each_pair's_order": {"agree": 5, "disagree": 0, "too_close_to_tell": 1}, "mean_difference": -0.625, "mean_absolute_difference_as_percent_of_the_mean_size": 2.0, "mean_absolute_difference_in_changes_between_members_as_percent_of_their_mean_size": 42.9}}}]}